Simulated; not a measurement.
{"formula": "LiPaI6", "space_group": "C2", "property": "effective masses", "method": {"name": "r²SCAN+rVV10 without spin–orbit coupling or phonons, as the bare bands' conductivity masses, averaged over each edge's carriers at 300 K", "program": "The DFT code and BoltzTraP2 26.3.1"}, "notes": ["A carrier's mass is the harmonic mean over directions.", "The distance to the next band is the least at one k-point, among the states within 0.1 eV of the edge.", "A density-of-states mass gives the effective density of states at 300 K, and can lie under the conductivity mass where a band isn't parabolic.", "Values are capped at 50 mₑ. A heavier mass is only rough, and the interpolation's noise can make it far too light.", "In reality an actinide's 5f bands are much changed by spin–orbit coupling and by correlation, which are left out, so the figures for any edge that is made of them are only a rough guide.", "Coordinates of k are in the reciprocal axes of the conventional cell.", "The remaining notes are on the crystal's structure and ground state.", "Few compounds of Pa have been made, so a missing competing phase is likelier than usual.", "Where empty 5f levels set the gap, that in r²SCAN+rVV10 can be far narrower than a hybrid functional's, and we haven't tested it against measurement.", "With spin–orbit coupling a gap in r²SCAN+rVV10 is usually too narrow, so it needn't be nearer the real one than the gap without."], "caution": "Some of these results are doubtful; see the notes after them.", "structure": {"cell": {"a": 7.367, "b": 12.679, "c": 7.268, "beta": 109.24}, "sites": [["Li", "2a", 0, 0, 0], ["Pa", "2b", 0, 0.1475, 0.5], ["I", "4c", 0.2377, 0.9814, 0.7535], ["I", "4c", 0.2418, 0.3087, 0.7499], ["I", "4c", 0.2457, 0.6453, 0.7392]], "relaxed_in": "r²SCAN+rVV10", "starting_structure": "a guess, made by putting other elements into another crystal's structure, and relaxing or resizing it with learned potentials"}, "values": {"electron_mass_mₑ": "over 50", "electron_masses_by_direction_mₑ": {"at 12° from a": "over 50", "along b": "over 50", "at 12° from the normal to the ab plane": "over 50"}, "electron_density_of_states_mass_mₑ": 32, "effective_density_of_conduction_states_at_300_K_per_cm3": 4.6e+21, "conduction_bottom_at": "zone-boundary point k = (0, 1, 0.5)", "distance_to_the_next_conduction_band_eV": 0.12, "hole_mass_mₑ": 1.2, "hole_masses_by_direction_mₑ": {"along b": 0.73, "at 10° from [101]": 1.0, "at 10° from [10−1]": 7.8}, "hole_density_of_states_mass_mₑ": 1.8, "effective_density_of_valence_states_at_300_K_per_cm3": 6.2e+19, "valence_top_at": "zone-boundary point k = (0, 1, 0)", "distance_to_the_next_valence_band_eV": 0.11}, "ground_state": {"method": "r²SCAN+rVV10", "program": "dft", "energy_above_hull_meV_per_atom": 0, "magnetic_order": "none"}, "notes_on_the_results": {"notes": ["The conduction band comes within 0.02 eV of its bottom at the zone-boundary point k = (0, 1, 0) too.", "Electrons, whose edge lies at the zone-boundary point k = (0, 1, 0.5): 520 mₑ at 12° from a, 570 along b and 1500 at 12° from the normal to the ab plane, with a harmonic mean of 690. Their band comes within 0.02 eV of that edge at the zone-boundary point k = (0, 1, 0), where the gap counts as direct. Their density-of-states mass, with all bands and valleys, is 32.1 mₑ. At the edge's own wavevector, the next band lies 0.21 eV higher. Among the states within 0.1 eV of the edge, that vertical distance falls to about 0.12 eV.", "HSE06 puts the conduction bottom at zone-boundary point k = (0.5, 0.5, 0), so the electrons' masses may differ from these.", "The remaining notes are on the crystal's structure and ground state.", "The crystal's relaxation moved far from the starting structure.", "The crystal's strongest bonds, judged by their lengths, formed chains before its relaxation, and now form a three-dimensional network."], "on_the_method": {"known_error": "We have no test on bands as narrow as its electrons', whose masses depend strongly on the functional, and whose real carriers often hop as small polarons."}}, "run_times": {"this_property": ["r²SCAN+rVV10 single point with band energies, 5 runs (8 atoms, 30 k-points): from 7 s (bands at 63 k-points) to 46 s (bands at 320 k-points) on 16 vCPUs, summing to 2.5 min.", "BoltzTraP2, band interpolation and Boltzmann transport (8 atoms, 10 bands, 578 irreducible k-points): 8 s on 4 vCPUs (AMD EPYC).", "Together these used 41 vCPU-minutes."]}}